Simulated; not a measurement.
{"material": "Pm-3m NiAl(110) on P6₃/mmc InGaO₃(11-20)", "family": "metals on semiconductors and insulators", "design": {"substrate": "InGaO3", "film": "NiAl", "fit": 1}, "method": "One abrupt interface between two stoichiometric slabs in vacuum, at 0 K, with the film strained to the substrate. Indices are on the axes of each space group's standard setting. Each crystal was relaxed beforehand in r²SCAN+rVV10 in VASP. The learned potential PET-MAD ranked its faces and endings, and with D3 chose the arrangement, and but for magnetic metals and some other magnets set the film's thinning and inner displacements and each slab's far face, which DFT holds as they are. r²SCAN+rVV10 in our DFT code (PAW, 480 eV, dipole correction) relaxed up to 6 Å on each side of the interface, and the same atoms of each slab alone, for up to three pairs of endings. The values are those of the pair with the highest work of separation less the cost of its two cuts, which is the potential's less what the bare slabs gain in DFT. Band edges are those of the unstrained bulk crystals in HSE06, plus any spin–orbit shift from r²SCAN in VASP, lined up by the atoms' potentials in each slab's middle, and followed to the interface along any field there.", "check_against_measurements": {"summary": "The barriers were compared with published measurements on 249 pairs, whatever face was measured and with a pair's two barriers related by its measured gap, and were 0.45 eV off for electrons and 0.53 for holes (root mean square), with the largest misses on wide gaps. Their differences between two substrates under one metal beat predicting none, though for electrons only narrowly without the gaps of over 5 eV, but those between two metals on one substrate didn't: they were 0.44 eV off against 0.38, though 70% of those measured at 0.2 eV or more had the right sign. The works were compared with those of 62 pairs, mostly from liquid drops on ceramics or glass and then raised by 28% (the median by which the solid metals' calculated surface energies exceed their liquids' measured surface tensions), and were 0.76 J/m² too high on average, most of all on nitrides, SiC and diamond, and their differences were worse than predicting none (1.04 against 0.54 J/m²). The dipole is unchecked. Where two metals' barriers were calculated to differ by 0.65 eV or more, the measured difference was typically a third of that, so a ranking of metals is the calculation's, and may not hold in real contacts. The 25 electron barriers that were calculated at 0.6 eV or less, with 1.5 eV or more for holes, were 0.5 eV too low on average. About a fifth of the library was added after this comparison: most of its magnets, ordered alloys and semimetals, every crystal of over 24 atoms, and those with Pr, Nd or a noble gas. Eleven electron barriers with those metals, seven of them Cr's, were then 0.77 eV off, or 0.43 without Cr on BN, which was 2.2 eV too low. Three more were stopped unfinished.", "properties": {"electron barrier": {"bar": "missed, with an error in a change of substrate of 0.63 eV, against a bar of 0.40 and 1.31 for predicting no change", "least_change_taken_as_resolved": "0.65 eV"}, "hole barrier": {"bar": "missed, with an error in a change of substrate of 0.80 eV, against a bar of 0.40 and 1.71 for predicting no change", "least_change_taken_as_resolved": "0.8 eV"}}, "failed": {"a barrier's change between two metals on one substrate": "an error of 0.44 eV, against a bar of 0.40 and 0.38 for predicting no change", "work of separation": "an error in a change of 1.04 J/m², against a bar of 0.45 and 0.54 for predicting no change"}}, "known_limit": "Against measurements of liquid metals on crystals with a gap, this method's works of separation did worse than predicting no change. They are those of ideal, clean faces, and can be many times the measured ones, above all on diamond, SiC and nitrides.", "warnings": ["Nothing tests how far the two crystals would react in time, or whether this interface could be grown. Other faces, endings or oxygen contents can give very different values."], "caution": "Some of these results are doubtful; see the notes after them.", "substrate": {"formula": "InGaO3", "space_group": "P6_3/mmc", "lattice_lengths_A": [3.322, 3.322, 12.027], "face": "(11-20)", "cells_in_the_ending": 1, "outer_planes_before_relaxing": "In₂Ga₂O₆, In₂Ga₂O₆ at 1.7 Å", "on_the_relaxed_bare_face": "each element's outermost atom lies at a depth of 0.0 Å for O, 0.2 Å for In and 0.3 Å for Ga", "hse06_gap_eV": 3.3, "r2scan_rvv10_gap_without_spin_orbit_coupling_eV": 2.19, "spin_orbit_coupling_included": true, "bare_ionisation_energy_eV": 7.21, "bare_electron_affinity_eV": 3.92}, "film": {"formula": "NiAl", "space_group": "Pm-3m", "lattice_lengths_A": [2.857, 2.857, 2.857], "face": "(110)", "cells_in_the_ending": 1, "outer_planes_before_relaxing": "NiAl, NiAl at 2.0 Å", "on_the_relaxed_bare_face": "each element's outermost atom lies at a depth of 0.0 Å for Al and 0.2 Å for Ni", "note": "The lattice lengths are the unstrained crystal's, and the bare levels the strained film's.", "bare_work_function_eV": 4.9}, "fit": "6 cells of NiAl(110) on 1 of InGaO₃(11-20), with [001] along [1-100], in 69.2 Å² and 182 atoms; the film is strained by +0.7% and −0.8% in the plane and −0.1% along its normal", "values": {"electron_barrier_eV": -0.09, "hole_barrier_eV": 3.39, "work_of_separation_J_per_m2": 1.82, "shortest_distance_across_A": 1.79, "interface_dipole_eV": 1.08}, "standard_errors": {"electron_barrier_eV": 0.2, "hole_barrier_eV": 0.2, "interface_dipole_eV": 0.2}, "definitions": {"electron_barrier_eV": "The substrate's conduction edge less the Fermi level.", "hole_barrier_eV": "The Fermi level less the substrate's valence edge.", "work_of_separation_J_per_m2": "The energy to part the interface into two relaxed slabs, with the film still strained.", "shortest_distance_across_A": "The shortest distance between an atom of the substrate and one of the film.", "interface_dipole_eV": "How far joining raises the film's levels against the substrate's, from where a common vacuum level puts them.", "standard_errors": "Rough allowances for tied endings, a field in a slab, charge in r²SCAN's bands or a semimetal's gap on the k-mesh. They aren't statistical, and leave out the method's own error."}, "search": ["the learned potential PET-MAD, with D3's dispersion, relaxed 32 placings, and has a work of separation of 1.89 J/m² for this one", "InGaO₃ ends, before relaxing and in one cell of its face, in In₂Ga₂O₆, In₂Ga₂O₆ at 1.7 Å", "NiAl ends, before relaxing and in one cell of its face, in NiAl, NiAl at 2.0 Å"], "other_endings": [], "bonding": "shortest distance across 1.79 Å (Al–O, the film's atom first); contacts within 1.17 times their covalent radii and 0.7 Å of both atoms' shortest: Al–O 7.2 per nm² at 1.79–2.04 Å, Ni–In 4.3 per nm² at 2.51–2.85 Å, Ni–Ga 2.9 per nm² at 2.53–2.79 Å, Al–In 1.4 per nm² at 2.65 Å", "structure": {"cell_A": [[5.753, 0.0, 0.0], [0.0, 12.027, 0.0], [0.0, 0.0, 43.2]], "symbols": "In In Ga Ga O O O O O O In In Ga Ga O O O O O O In In Ga Ga O O O O O O In In Ga Ga O O O O O O In In Ga Ga O O O O O O In In Ga Ga O O O O O O In In Ga Ga O O O O O O In In Ga Ga O O O O O O In In Ga Ga O O O O O O In In Ga Ga O O O O O O In In Ga Ga O O O O O O Ni Al Ni Al Ni Al Ni Al Ni Al Ni Al Ni Al Ni Al Ni Al Ni Al Ni Al Ni Al Ni Al Ni Al Ni Al Ni Al Ni Al Ni Al Ni Al Ni Al Ni Al Ni Al Ni Al Ni Al Ni Al Ni Al Ni Al Ni Al Ni Al Ni Al Ni Al Ni Al Ni Al Ni Al Ni Al Ni Al", "substrate_atoms": 110, "positions_from_the_learned_potential_A": [[5.73, 11.67, 7.35], [0.03, 5.65, 7.35], [4.19, 2.96, 7.42], [1.57, 8.97, 7.42], [0.24, 3.33, 7.25], [5.51, 9.35, 7.25], [4.14, 1.07, 7.19], [1.91, 10.85, 7.14], [1.61, 7.08, 7.19], [3.85, 4.84, 7.14], [2.87, 0.06, 8.76], [2.88, 6.08, 8.76], [1.09, 2.98, 8.88], [4.67, 9.0, 8.88], [2.98, 2.9, 8.89], [2.77, 8.91, 8.89], [0.97, 1.01, 8.79], [4.65, 10.97, 9.05], [4.79, 7.02, 8.78], [1.11, 4.96, 9.05], [5.74, 0.05, 10.56], [0.01, 6.07, 10.56], [3.88, 3.02, 10.57], [1.87, 9.03, 10.57], [0.05, 2.94, 10.51], [5.7, 8.95, 10.51], [3.82, 1.06, 10.56], [1.88, 10.99, 10.51], [1.93, 7.07, 10.56], [3.88, 4.97, 10.51], [2.88, 0.0, 12.19], [2.88, 6.01, 12.19], [0.96, 3.01, 12.19], [4.79, 9.02, 12.19], [2.88, 3.01, 12.19], [2.88, 9.02, 12.19], [0.96, 1.05, 12.19], [4.79, 10.98, 12.19], [4.79, 7.07, 12.19], [0.96, 4.96, 12.19], [5.75, 0.0, 13.85], [5.75, 6.01, 13.85], [3.84, 3.01, 13.85], [1.92, 9.02, 13.85], [5.75, 3.01, 13.85], [5.75, 9.02, 13.85], [3.84, 1.05, 13.85], [1.92, 10.98, 13.85], [1.92, 7.07, 13.85], [3.84, 4.96, 13.85], [2.88, 0.0, 15.51], [2.88, 6.01, 15.51], [0.96, 3.01, 15.51], [4.79, 9.02, 15.51], [2.88, 3.01, 15.51], [2.88, 9.02, 15.51], [0.96, 1.05, 15.51], [4.79, 10.98, 15.51], [4.79, 7.07, 15.51], [0.96, 4.96, 15.51], [5.75, 0.0, 17.18], [5.75, 6.01, 17.18], [3.84, 3.01, 17.18], [1.92, 9.02, 17.18], [5.75, 3.01, 17.18], [5.75, 9.02, 17.18], [3.84, 1.05, 17.18], [1.92, 10.98, 17.18], [1.92, 7.07, 17.18], [3.84, 4.96, 17.18], [2.88, 0.0, 18.84], [2.88, 6.01, 18.84], [0.96, 3.01, 18.84], [4.79, 9.02, 18.84], [2.88, 3.01, 18.84], [2.88, 9.02, 18.84], [0.96, 1.05, 18.84], [4.79, 10.98, 18.84], [4.79, 7.07, 18.84], [0.96, 4.96, 18.84], [0.01, 0.02, 20.46], [5.75, 5.98, 20.49], [3.84, 3.01, 20.5], [1.91, 9.02, 20.4], [0.03, 2.98, 20.58], [0.03, 9.06, 20.47], [3.85, 1.07, 20.49], [1.91, 11.01, 20.51], [1.89, 7.03, 20.53], [3.84, 4.95, 20.53], [2.88, 0.1, 22.12], [2.84, 5.94, 22.15], [0.92, 2.97, 22.3], [4.84, 9.07, 22.1], [2.84, 2.97, 22.18], [2.95, 9.07, 21.95], [0.94, 0.91, 22.25], [4.72, 11.02, 22.1], [4.78, 7.14, 22.14], [0.86, 4.96, 22.31], [5.64, 11.84, 23.81], [5.7, 6.28, 23.81], [3.76, 3.03, 23.89], [2.07, 8.87, 23.52], [5.7, 2.67, 23.95], [0.26, 9.31, 23.66], [3.6, 0.97, 23.93], [2.87, 10.24, 24.46], [2.02, 7.07, 23.8], [3.8, 4.97, 23.79], [4.8, 5.35, 35.92], [0.48, 7.35, 36.06], [4.8, 7.35, 33.94], [0.48, 5.34, 34.0], [4.8, 5.34, 31.98], [0.48, 7.35, 31.97], [4.79, 7.36, 29.95], [0.49, 5.35, 29.96], [4.75, 5.34, 27.99], [0.51, 7.33, 27.97], [4.82, 7.28, 26.08], [0.53, 5.25, 26.17], [4.8, 1.34, 35.92], [0.48, 3.34, 36.06], [4.8, 3.34, 33.94], [0.48, 1.34, 34.0], [4.8, 1.34, 31.98], [0.48, 3.34, 31.97], [4.82, 3.33, 29.99], [0.48, 1.33, 29.95], [4.79, 1.34, 27.89], [0.51, 3.33, 28.0], [4.65, 3.38, 26.24], [0.49, 1.71, 25.67], [4.8, 9.36, 35.92], [0.48, 11.36, 36.06], [4.8, 11.36, 33.94], [0.48, 9.35, 34.0], [4.8, 9.35, 31.98], [0.48, 11.36, 31.97], [4.78, 11.35, 29.95], [0.48, 9.35, 29.95], [4.81, 9.37, 27.89], [0.52, 11.37, 28.04], [4.96, 11.45, 26.19], [0.29, 9.31, 25.65], [1.92, 5.35, 35.92], [3.36, 7.35, 36.06], [1.92, 7.35, 33.94], [3.36, 5.34, 34.0], [1.92, 5.34, 31.98], [3.36, 7.35, 31.97], [1.92, 7.35, 29.96], [3.36, 5.35, 30.01], [2.0, 5.34, 28.0], [3.34, 7.36, 27.94], [1.93, 7.36, 25.99], [3.36, 5.39, 25.55], [1.92, 1.34, 35.92], [3.36, 3.34, 36.06], [1.92, 3.34, 33.94], [3.36, 1.34, 34.0], [1.92, 1.34, 31.98], [3.36, 3.34, 31.97], [1.9, 3.33, 30.01], [3.36, 1.32, 29.95], [1.9, 1.33, 27.86], [3.34, 3.32, 28.1], [2.13, 3.39, 26.11], [3.3, 1.23, 25.74], [1.92, 9.36, 35.92], [3.36, 11.36, 36.06], [1.92, 11.36, 33.94], [3.36, 9.35, 34.0], [1.92, 9.35, 31.98], [3.36, 11.36, 31.97], [1.94, 11.36, 29.97], [3.35, 9.36, 29.93], [1.86, 9.36, 27.83], [3.31, 11.37, 27.91], [1.71, 11.42, 25.97], [3.36, 9.39, 25.95]], "relaxed_positions_A": [[5.73, 11.67, 7.35], [0.03, 5.65, 7.35], [4.19, 2.96, 7.42], [1.57, 8.97, 7.42], [0.24, 3.33, 7.25], [5.51, 9.35, 7.25], [4.14, 1.07, 7.19], [1.91, 10.85, 7.14], [1.61, 7.08, 7.19], [3.85, 4.84, 7.14], [2.87, 0.06, 8.76], [2.88, 6.08, 8.76], [1.09, 2.98, 8.88], [4.67, 9.0, 8.88], [2.98, 2.9, 8.89], [2.77, 8.91, 8.89], [0.97, 1.01, 8.79], [4.65, 10.97, 9.05], [4.79, 7.02, 8.78], [1.11, 4.96, 9.05], [5.74, 0.05, 10.56], [0.01, 6.07, 10.56], [3.88, 3.02, 10.57], [1.87, 9.03, 10.57], [0.05, 2.94, 10.51], [5.7, 8.95, 10.51], [3.82, 1.06, 10.56], [1.88, 10.99, 10.51], [1.93, 7.07, 10.56], [3.88, 4.97, 10.51], [2.88, 0.0, 12.19], [2.88, 6.01, 12.19], [0.96, 3.01, 12.19], [4.79, 9.02, 12.19], [2.88, 3.01, 12.19], [2.88, 9.02, 12.19], [0.96, 1.05, 12.19], [4.79, 10.98, 12.19], [4.79, 7.07, 12.19], [0.96, 4.96, 12.19], [5.75, 0.0, 13.85], [5.75, 6.01, 13.85], [3.84, 3.01, 13.85], [1.92, 9.02, 13.85], [5.75, 3.01, 13.85], [5.75, 9.02, 13.85], [3.84, 1.05, 13.85], [1.92, 10.98, 13.85], [1.92, 7.07, 13.85], [3.84, 4.96, 13.85], [2.88, 0.0, 15.51], [2.88, 6.01, 15.51], [0.96, 3.01, 15.51], [4.79, 9.02, 15.51], [2.88, 3.01, 15.51], [2.88, 9.02, 15.51], [0.96, 1.05, 15.51], [4.79, 10.98, 15.51], [4.79, 7.07, 15.51], [0.96, 4.96, 15.51], [5.75, 0.0, 17.18], [5.75, 6.01, 17.18], [3.84, 3.01, 17.18], [1.92, 9.02, 17.18], [5.75, 3.01, 17.18], [5.75, 9.02, 17.18], [3.84, 1.05, 17.18], [1.92, 10.98, 17.18], [1.92, 7.07, 17.18], [3.84, 4.96, 17.18], [2.88, 0.0, 18.84], [2.88, 6.01, 18.84], [0.96, 3.01, 18.84], [4.79, 9.02, 18.84], [2.88, 3.01, 18.84], [2.88, 9.02, 18.84], [0.96, 1.05, 18.84], [4.79, 10.98, 18.84], [4.79, 7.07, 18.84], [0.96, 4.96, 18.84], [0.01, 0.02, 20.47], [5.75, 5.98, 20.51], [3.84, 3.0, 20.52], [1.9, 9.02, 20.41], [0.03, 2.97, 20.56], [0.02, 9.05, 20.46], [3.84, 1.07, 20.49], [1.91, 11.0, 20.49], [1.9, 7.03, 20.51], [3.84, 4.95, 20.51], [2.89, 0.06, 22.14], [2.84, 5.93, 22.15], [0.94, 2.96, 22.28], [4.85, 9.08, 22.11], [2.86, 2.98, 22.19], [2.96, 9.09, 21.93], [0.97, 0.9, 22.22], [4.73, 11.02, 22.1], [4.79, 7.15, 22.14], [0.86, 4.95, 22.28], [5.63, 11.86, 23.83], [5.7, 6.27, 23.82], [3.79, 3.04, 23.92], [2.07, 8.88, 23.52], [5.71, 2.63, 23.88], [0.26, 9.33, 23.67], [3.59, 0.97, 23.94], [2.9, 10.23, 24.43], [2.0, 7.09, 23.73], [3.8, 4.99, 23.8], [4.78, 5.35, 35.98], [0.46, 7.35, 36.12], [4.78, 7.35, 34.01], [0.46, 5.35, 34.06], [4.78, 5.35, 32.04], [0.46, 7.35, 32.04], [4.77, 7.37, 29.99], [0.47, 5.36, 30.01], [4.72, 5.34, 28.03], [0.49, 7.34, 28.0], [4.82, 7.27, 26.1], [0.51, 5.22, 26.19], [4.78, 1.34, 35.98], [0.46, 3.34, 36.12], [4.78, 3.34, 34.01], [0.46, 1.34, 34.06], [4.78, 1.34, 32.04], [0.46, 3.34, 32.04], [4.81, 3.34, 30.03], [0.47, 1.33, 30.0], [4.78, 1.35, 27.94], [0.5, 3.33, 28.02], [4.59, 3.39, 26.29], [0.47, 1.79, 25.66], [4.78, 9.36, 35.98], [0.46, 11.36, 36.12], [4.78, 11.36, 34.01], [0.46, 9.36, 34.06], [4.78, 9.35, 32.04], [0.46, 11.36, 32.04], [4.75, 11.36, 30.01], [0.47, 9.36, 29.99], [4.81, 9.39, 27.91], [0.51, 11.39, 28.1], [4.98, 11.48, 26.22], [0.28, 9.31, 25.66], [1.9, 5.35, 35.98], [3.34, 7.35, 36.12], [1.9, 7.35, 34.01], [3.34, 5.35, 34.06], [1.9, 5.35, 32.04], [3.34, 7.35, 32.04], [1.91, 7.36, 30.0], [3.34, 5.36, 30.05], [2.0, 5.36, 28.01], [3.33, 7.39, 27.96], [1.9, 7.35, 26.0], [3.37, 5.39, 25.57], [1.9, 1.34, 35.98], [3.34, 3.34, 36.12], [1.9, 3.34, 34.01], [3.34, 1.34, 34.06], [1.9, 1.34, 32.04], [3.34, 3.34, 32.04], [1.87, 3.34, 30.08], [3.33, 1.33, 29.99], [1.88, 1.33, 27.86], [3.3, 3.31, 28.17], [2.13, 3.4, 26.14], [3.29, 1.22, 25.76], [1.9, 9.36, 35.98], [3.34, 11.36, 36.12], [1.9, 11.36, 34.01], [3.34, 9.36, 34.06], [1.9, 9.35, 32.04], [3.34, 11.36, 32.04], [1.93, 11.37, 30.05], [3.33, 9.36, 29.95], [1.82, 9.37, 27.82], [3.3, 11.37, 27.93], [1.67, 11.43, 26.0], [3.36, 9.41, 25.96]], "largest_force_eV_per_A": 0.015}, "notes_on_the_results": {"warnings": ["The Fermi level has reached r²SCAN's own conduction band, whose carriers hold it back, so the barriers are less sure. The edges are read just behind the relaxed atoms.", "A negative barrier's size isn't reliable, since the edges were corrected after the charge had settled, and the k-mesh misses the band's extremum. It means that there is little or no barrier, and that the other is about the gap.", "The joined cell has rearranged, moving an atom of O in InGaO₃ by 1.4 Å, and another search could end elsewhere.", "The crystals have begun to react or mix, and the values include that. These atoms have lost at least half of their shortest bonds to their own crystal, and are bonded to the other: 1 O of InGaO₃ (from In to Al)."]}, "run_times": ["structure search with the learned potential PET-MAD and D3 (182 atoms): 499 s on 16 vCPUs (AMD EPYC).", "r²SCAN+rVV10 potentials and edges of a bulk crystal in our DFT code (10 atoms): 6 s on 16 vCPUs (AMD EPYC).", "HSE06 band edges of a bulk crystal in our DFT code (10 atoms): 8 s on 16 vCPUs (AMD EPYC).", "r²SCAN+rVV10 relaxation of a slab in our DFT code, 3 runs (72 to 182 atoms): 68 to 558 s each on 16 vCPUs (AMD EPYC).", "r²SCAN+rVV10 single point of a slab in our DFT code (182 atoms): 294 s on 60 vCPUs (Intel Xeon).", "r²SCAN+rVV10 single point of a slab in our DFT code, 2 runs (72 to 110 atoms): 78 to 139 s each on 16 vCPUs (AMD EPYC, Intel Xeon)."]}